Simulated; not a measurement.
{"formula": "Pd3AgHg2", "space_group": "Cmmm", "property": "Bader charges", "method": {"name": "r²SCAN, with Bader's analysis of the density", "program": "our DFT code", "known_error": "In our tests on over 100 crystals, our DFT code's and VASP's mean charges of an element differed by 0.01 e in the median, and by about 0.3 e at most, in perchlorates, where our DFT code's match a calculation with all the electrons."}, "notes": ["A Bader charge is not an oxidation state: in a salt it's usually smaller, and in an alloy it also counts how the atoms share the space.", "Our own script averages the atoms' charges, and gives any maximum of the density on a bond between two like atoms of a non-metal or metalloid to those atoms.", "Electrons between the atoms, as in an electride, count as an atom's unless the density has a maximum there.", "The values leave out spin–orbit coupling."], "caution": "The crystal's structure or ground state is in some doubt; see the notes after the results.", "values": {"mean_charges_e": {"Pd": -0.1, "Ag": 0.13, "Hg": 0.09}, "mean_basin_volumes_Å3": {"Pd": 16.6, "Ag": 16.0, "Hg": 18.1}}, "structure": {"cell": {"a": 4.286, "b": 12.924, "c": 3.683}, "sites": [["Pd", "2a", 0, 0, 0], ["Pd", "4i", 0, 0.3312, 0], ["Ag", "2c", 0.5, 0, 0.5], ["Hg", "4j", 0, 0.1614, 0.5]], "relaxed_in": "r²SCAN", "starting_structure": "a guess, made by putting other elements into another crystal's structure, and relaxing or resizing it with learned potentials"}, "ground_state": {"method": "r²SCAN", "program": "our DFT code", "energy_above_hull_meV_per_atom": 0, "magnetic_order": "none"}, "notes_on_the_results": {"notes": ["The remaining notes are on the crystal's structure and ground state.", "Learned potentials relaxed some other structures of this formula and put them higher, and DFT didn't calculate them, so one may still be lower."]}, "run_times": {"this_property": ["Our DFT code, r²SCAN single point with Bader charges (6 atoms, 864 k-points): 46 s on 4 vCPUs (Intel Xeon)."]}}